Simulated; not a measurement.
{"formula": "NaCa3PtO6", "space_group": "R-3c", "property": "magnetic ground state among collinear orders", "method": {"name": "r²SCAN", "program": "dft", "known_error": "On oxides and halides that come out as metals without a U in our tests, it told rightly whether a magnet has a net moment or is an antiferromagnet in 25 of 44, and gave moments to 32 of 38 that have no magnetic order. Its competing phases and elements may have used any of our builds. Put on one zero, their energies agreed within 0.13 meV per atom in nine of ten, but about one magnetic run in fifty ended in another state."}, "notes": ["The moments are spins alone, and a site's is that within a sphere whose radius is about 0.4 of its atom's shortest bond.", "The values with spin–orbit coupling rest on a further run, with no atom moved and the spins started along c. All the others leave it out.", "Without a U, r²SCAN can turn an insulating oxide or halide with moments into a metal.", "The magnetic orders were compared without spin–orbit coupling, which is strong on Pt, and can change which is lowest.", "r²SCAN can give a metal moments that are too large, or that the real one lacks, and can choose the wrong order."], "caution": "Some of these results are doubtful; see the notes after them.", "values": {"magnetic_order": "ferromagnetic", "kind_of_order_is_decided_in_this_method": true, "net_moment_μB_per_formula_unit": 1.0, "magnetisation_T": 0.085, "site_moments_μB": {"Pt": 0.31, "O": 0.09}, "spin_polarisation_at_fermi_level_percent": -95, "whole_band_gap_of_the_insulating_spin_eV": 3.08, "with_spin_orbit": {"sizes_of_spin_moments_μB": {"Pt": 0.25}, "net_spin_moment_μB_per_formula_unit": 0.76}, "without_it_on_the_same_k_points": {"sizes_of_spin_moments_μB": {"Pt": 0.31}, "net_spin_moment_μB_per_formula_unit": 1.0}, "list_of_orders": [{"order": "parallel spins", "energy_meV_per_magnetic_atom": 0}, {"order": "spins opposed in half of the Pt–Pt pairs at 5.58 Å, 1/6 at 5.64 Å and 1/3 at 6.49 Å", "energy_meV_per_magnetic_atom": 10.2}, {"order": "spins opposed in half of the Pt–Pt pairs at 5.58 Å, half at 5.64 Å and 1/3 at 6.49 Å", "energy_meV_per_magnetic_atom": 25}, {"order": "spins opposed in all of the Pt–Pt pairs at 5.58 Å, 1/3 at 5.64 Å and 2/3 at 6.49 Å", "energy_meV_per_magnetic_atom": 25}]}, "structure": {"cell": {"a": 9.217, "c": 11.158}, "sites": [["Na", "6a", 0, 0, 0.25], ["Ca", "18e", 0.357, 0, 0.25], ["Pt", "6b", 0, 0, 0], ["O", "36f", 0.0323, 0.1922, 0.3992]], "relaxed_in": "r²SCAN", "starting_structure": "a guess, made by putting other elements into another crystal's structure, and relaxing or resizing it with learned potentials"}, "ground_state": {"method": "r²SCAN", "program": "dft", "energy_above_hull_meV_per_atom": 0}, "notes_on_the_results": {"notes": ["By their coarse meshes of k-points, the list's energies can be several meV off.", "The polarisation is averaged over about 0.1 eV, and is negative since it favours the minority spin.", "This is the lowest state found from ten collinear starts. The list's distances and energies, per Pt, are from rougher runs with fewer k-points, on the structure relaxed from parallel spins. With the two compared states relaxed and with the full k-points, the best other state of short period (spins opposed in all of the pairs at 5.58 Å, 1/3 at 5.64 Å and 2/3 at 6.49 Å) lies 21 meV per Pt higher. An order that turns over less often, as with two layers up and two down, or unevenly, as with one spin in four, lies closer to parallel spins, at +9.6 meV per Pt with the full k-points, but isn't counted as the best other state. The list leaves out further states, from +33 up.", "The Pt ions lie on a symmetry axis and, by a rough count from the net moment, may have their d level partly filled. Uniform strains that split it led to no clearly lower state, but no run started from a Jahn–Teller distortion that alternates from ion to ion. So r²SCAN could have missed a gap that needs such a distortion, or an order of the orbitals or charges.", "The ground state's Fermi level lies about 0.3 eV below a gap of about 2.7 eV, with 2 holes between them for every 22 atoms. It is a half-metal, with its gap in the majority spin. The polarisation's average reaches an edge of that gap, so the polarisation isn't a half-metal's 100% in the other spin, and the crystal may only be near one."]}}